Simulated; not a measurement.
{"property": "how strain changes a point defect's energies", "host": "hexagonal La2O3", "formula": "La2O3", "defect": "Co on a site of La", "symbol": "Co_La", "method": "Plane-wave PAW DFT, in a supercell of 120 sites with one k-point away from Γ, Gaussian smearing of 0.01 eV and no symmetry, at 0 K and without vibrations, dispersion or spin–orbit coupling. Each charge starts from its own lowest site, structure and spin, which a search of many sites, rebonded shapes and random moves had found in r²SCAN and HSE06, without strain. HSE06 relaxed the atoms to 0.005 eV/Å without strain, and to 0.01 at each strain of the series. DD-r²SCAN and r²SCAN each moved the atoms again, without strain. Each method has its own lattice and elastic constants, and its cutoff's middle is 510 eV in HSE06, 570 eV in DD-r²SCAN and 570 eV in r²SCAN. DD-r²SCAN is a dielectric-dependent global hybrid on r²SCAN, whose 22.5% of exact exchange is the inverse of r²SCAN's optical permittivity. Each relaxed cell was searched for lower electronic states, with an open shell's net spin held. A strained one starts from the unstrained structure and magnetic order, so another form may come lower under strain. Dipoles come from the stress less the perfect supercell's, averaged over the defect's own symmetry. Charged formation energies have Kumagai and Oba's correction, with r²SCAN's static permittivity and its slope in the strain. Their dipoles take the band edge's own slope, in place of the program's estimated offset.", "known_error": "Against measurements, and as a share of their mean size, HSE06 missed the volumes of 12 dopants in Si, Ge, GaAs and diamond by 20% on average, the pressure shifts of 16 levels in Si, Ge, GaAs and InP by 19%, and the traceless dipoles of 6 defects in Si and diamond by 26%, with every clear sign right. Most of those levels' shifts are largely the band's own. No other host was checked, and so no oxide or nitride.", "definitions": "Strain and stress are positive in tension. The conventional cell's a lies along x and its b in the plane of x and y, and tensors are listed as xx, yy, zz, yz, xz and xy. The elastic dipole is minus the formation energy's slope in the strain, with the atoms' chemical potentials fixed. The relaxation volume is that energy's slope in the pressure, where 1 Å³ is 6.24 meV/GPa. It's the crystal's change of volume at a fixed number of sites. An atom's listed neighbours are only its nearest, and may leave out bonds that are over about a tenth longer. A charged defect's values depend on where its electrons go, and have the Fermi level tied to the valence band's top unless they name the conduction band. Where a strain splits either edge, dipoles and slopes take its mean, while the series takes the highest valence state and the lowest conduction one. In this host two valleys of the valence band's top are nearly level, so its slope is a blend of theirs. Under biaxial strain the crystal is a film on the named plane with a free face, and under uniaxial stress a bar along the named direction with free sides, both by linear elasticity. Slopes are for the printed orientation under each equivalent plane or direction. The series takes at each sign the one that lowers the energy most, as if the defect could turn. Each charge is oriented and turned by itself, so the difference of two charges' printed slopes needn't be a level's. The values hold only for the printed form and its copies under the host's symmetry. Any form on an unlike site or along an unlike bond wasn't strained, though it can lie close in energy and have slopes of the other sign.", "notes": ["By the search it can also take the charge -3, +1, +2 and +3, at which it wasn't strained.", "All the methods share a supercell and k-point that needn't have the host's symmetry. Where an unpaired electron has nearly equal orbitals to choose from, that can pick one or turn the dipole."], "host_crystal": {"space_group": "P-3m1", "a_b_c_Å": {"HSE06": [3.919, 3.919, 6.139], "DD-r²SCAN": [3.923, 3.923, 6.111], "r²SCAN": [3.935, 3.935, 6.127]}, "volume_per_atom_Å3": {"HSE06": 16.33, "DD-r²SCAN": 16.29, "r²SCAN": 16.43}, "bulk_modulus_GPa": {"HSE06": 117, "DD-r²SCAN": 121, "r²SCAN": 116}, "elastic_constants_in_HSE06_GPa": {"C11": 215, "C12": 127, "C13": 83, "C14": 35, "C24": -35, "C33": 138, "C44": 63, "C56": 35, "C66": 44}, "band_gap_eV": {"HSE06": 5.28, "DD-r²SCAN": 6.05, "r²SCAN": 4.23}, "gap_under_pressure_meV_per_GPa": {"HSE06": 5.2, "DD-r²SCAN": 3.0, "r²SCAN": 1.8}, "dipole_to_add_per_unit_charge_for_the_conduction_band_in_HSE06_eV": [3.6, 3.6, -1.3, 0.0, 0.0, 0.0]}, "states": [{"charge": 0, "net_spin_μB": 4, "structure_in_HSE06": {"point_group_within_0.04_Å": "1", "in_words": "One Co has 4 O at 1.83 to 1.95 Å, and lies 0.77 Å from a site of La, which in the perfect crystal has 7 neighbours at a mean 2.53 Å. The host's other largest moves are O by 0.42 Å, O by 0.41 Å, O by 0.37 Å and O by 0.36 Å. The largest moments, in μB, are 3.08 on Co, 0.25 on O, 0.25 on O and 0.16 on O.", "nearest_atoms_Å": ["Co 0.00 0.00 0.00", "O 1.54 0.98 0.12", "O -0.07 -1.82 0.12", "O -0.03 0.02 -1.95", "O -1.68 0.97 0.10", "O -0.05 2.64 2.37"]}, "Bader_charges_and_volumes_in_HSE06": "Co +1.65 e and 10.7 Å³; the perfect host's La +2.13 e and 18.6 Å³; the perfect host's O -1.42 e and 14.8 Å³", "elastic_dipole_eV": {"HSE06": [-7.4, -7.1, 1.9, 0.1, -0.2, 0.4], "DD-r²SCAN": [-9.1, -8.6, 0.9, 0.1, -0.2, 0.4], "r²SCAN": [-8.4, -8.0, 0.8, 0.1, -0.2, 0.4]}, "relaxation_volume_Å3": {"HSE06": -2.2, "DD-r²SCAN": -3.5, "r²SCAN": -3.5}, "slopes_of_the_formation_energy": {"meV_per_%_of_biaxial_strain": {"(0 0 1)": {"HSE06": 168, "DD-r²SCAN": 188, "r²SCAN": 174}}, "meV_per_%_of_strain_under_uniaxial_stress": {"[1 0 0]": {"HSE06": 33, "DD-r²SCAN": 41, "r²SCAN": 37}, "[1 1 0]": {"HSE06": 19, "DD-r²SCAN": 27, "r²SCAN": 25}, "[0 1 0]": {"HSE06": 34, "DD-r²SCAN": 41, "r²SCAN": 38}}}}, {"charge": -1, "net_spin_μB": 3, "structure_in_HSE06": {"point_group_within_0.04_Å": "m", "in_words": "One Co has 4 O at 2.00 to 2.07 Å, and lies 0.80 Å from a site of La, which in the perfect crystal has 7 neighbours at a mean 2.53 Å. The host's other largest moves are O by 0.43 Å, O by 0.36 Å, O by 0.33 Å and O by 0.33 Å. The largest moments, in μB, are 2.68 on Co.", "nearest_atoms_Å": ["Co 0.00 0.00 0.00", "O 1.73 1.00 0.11", "O 0.00 -2.00 0.11", "O -1.73 1.00 0.11", "O 0.00 0.01 -2.07", "O 2.23 -1.29 2.42", "O -2.23 -1.29 2.42", "O 0.00 2.61 2.40"]}, "Bader_charges_and_volumes_in_HSE06": "Co +1.31 e and 12.6 Å³", "elastic_dipole_eV": {"HSE06": [-3.9, -4.1, 1.5, -0.1, 0.0, 0.0], "DD-r²SCAN": [-5.4, -5.5, 0.2, -0.1, 0.0, 0.0], "r²SCAN": [-4.9, -5.1, -0.7, -0.1, 0.0, 0.0]}, "relaxation_volume_Å3": {"HSE06": -0.9, "DD-r²SCAN": -2.5, "r²SCAN": -3.1}, "relaxation_volume_with_the_Fermi_level_at_the_conduction_band_Å3": {"HSE06": -1.7, "DD-r²SCAN": -3.0, "r²SCAN": -3.4}, "slopes_of_the_formation_energy": {"meV_per_%_of_biaxial_strain": {"(0 0 1)": {"HSE06": 98, "DD-r²SCAN": 111, "r²SCAN": 91}}, "meV_per_%_of_strain_under_uniaxial_stress": {"[1 0 0]": {"HSE06": 14, "DD-r²SCAN": 20, "r²SCAN": 15}, "[1 1 0], [0 1 0]": {"HSE06": 18, "DD-r²SCAN": 22, "r²SCAN": 19}}}}, {"charge": -2, "net_spin_μB": 2, "structure_in_HSE06": {"point_group_within_0.04_Å": "1", "in_words": "One Co has 2 O at 1.91 Å and 1 O at 2.28 Å, and lies 1.08 Å from a site of La, which in the perfect crystal has 7 neighbours at a mean 2.53 Å. The host's other largest moves are O by 0.95 Å, O by 0.37 Å, O by 0.37 Å and O by 0.34 Å. The largest moments, in μB, are 1.96 on Co.", "nearest_atoms_Å": ["Co 0.00 0.00 0.00", "O 0.98 1.58 -0.40", "O -0.88 -1.64 -0.41", "O 1.23 -0.72 1.78", "O -0.93 0.54 -3.12", "O -0.89 3.13 1.89", "O -3.13 -0.78 -4.47", "O -0.89 3.10 -4.51"]}, "Bader_charges_and_volumes_in_HSE06": "Co +0.70 e and 17.4 Å³", "elastic_dipole_eV": {"HSE06": [7.3, 6.9, 2.6, 0.5, -1.2, -0.1], "DD-r²SCAN": [6.2, 5.9, 1.3, 0.5, -1.1, -0.1], "r²SCAN": [7.1, 6.5, 0.2, 0.5, -1.2, -0.2]}, "relaxation_volume_Å3": {"HSE06": 6.0, "DD-r²SCAN": 4.1, "r²SCAN": 3.6}, "relaxation_volume_with_the_Fermi_level_at_the_conduction_band_Å3": {"HSE06": 4.3, "DD-r²SCAN": 3.1, "r²SCAN": 3.0}, "slopes_of_the_formation_energy": {"meV_per_%_of_biaxial_strain": {"(0 0 1)": {"HSE06": -110, "DD-r²SCAN": -104, "r²SCAN": -133}}, "meV_per_%_of_strain_under_uniaxial_stress": {"[1 0 0]": {"HSE06": -18, "DD-r²SCAN": -20, "r²SCAN": -26}, "[1 1 0]": {"HSE06": -27, "DD-r²SCAN": -27, "r²SCAN": -30}, "[0 1 0]": {"HSE06": -11, "DD-r²SCAN": -13, "r²SCAN": -20}}}}], "levels": [{"transition": "(0/-1)", "above_the_valence_band_eV": {"HSE06": 2.12, "DD-r²SCAN": 2.55, "r²SCAN": 1.77}, "growth_of_its_distance_from_the_valence_band_meV_per_GPa": {"HSE06": 8, "DD-r²SCAN": 6, "r²SCAN": 2}, "growth_of_its_distance_from_the_conduction_band_meV_per_GPa": {"HSE06": -3, "DD-r²SCAN": -3, "r²SCAN": 0}}, {"transition": "(-1/-2)", "above_the_valence_band_eV": {"HSE06": 4.2, "DD-r²SCAN": 4.85, "r²SCAN": 3.15}, "growth_of_its_distance_from_the_valence_band_meV_per_GPa": {"HSE06": 43, "DD-r²SCAN": 41, "r²SCAN": 42}, "growth_of_its_distance_from_the_conduction_band_meV_per_GPa": {"HSE06": -37, "DD-r²SCAN": -38, "r²SCAN": -40}}], "agreement_of_the_methods": "Each of the defect's volumes and slopes has 3 methods. Of the 19 that aren't close to zero, they agree on every sign, and their range is a median 29% of the largest size. They agree on the order of the charges' volumes.", "series_in_HSE06": {"hydrostatic_pressure": {"volume_change_%": [-1.5, 0.0, 1.5], "pressure_GPa": [1.81, 0.0, -1.7], "band_gap_eV": [5.284, 5.28, 5.272], "charge_0": {"change_in_formation_energy_meV": [-34, 0, 14], "mean_distance_from_Co_to_its_4_nearest_O_Å": [1.886, 1.888, 1.89]}, "charge_-1": {"change_in_formation_energy_meV": [-23, 0, 1], "mean_distance_from_Co_to_its_4_nearest_O_Å": [2.012, 2.016, 2.02]}, "charge_-2": {"change_in_formation_energy_meV": [50, 0, -70], "mean_distance_from_Co_to_its_2_nearest_O_Å": [1.902, 1.905, 1.907]}, "(0/-1)_above_the_valence_band_eV": [2.133, 2.123, 2.11], "(-1/-2)_above_the_valence_band_eV": [4.274, 4.201, 4.13]}, "biaxial_strain_on_(0 0 1)": {"strain_%": [-2.0, -1.0, 0.0, 1.0, 2.0], "stress_GPa": [-5.24, -2.52, 0.0, 2.3, 4.39], "volume_change_per_unit_strain": 0.79, "band_gap_eV": [5.377, 5.353, 5.28, 5.163, 5.05], "rise_of_the_valence_top_beyond_its_mean_slope_meV": [62, 15, 0, 29, 56], "charge_0": {"change_in_formation_energy_meV": [-402, -185, 0, 149, 255], "mean_distance_from_Co_to_its_4_nearest_O_Å": [1.873, 1.881, 1.888, 1.894, 1.9]}, "charge_-1": {"change_in_formation_energy_meV": [-314, -128, 0, 54, 77], "mean_distance_from_Co_to_its_4_nearest_O_Å": [1.992, 2.005, 2.016, 2.027, 2.037]}, "charge_-2": {"change_in_formation_energy_meV": [40, 65, 0, -180, -382], "mean_distance_from_Co_to_its_2_nearest_O_Å": [1.891, 1.898, 1.905, 1.911, 1.917]}, "(0/-1)_above_the_valence_band_eV": [2.211, 2.18, 2.123, 2.027, 1.945], "(-1/-2)_above_the_valence_band_eV": [4.555, 4.394, 4.201, 3.967, 3.742]}, "uniaxial_stress_along_[1 0 0]_unless_another_is_named": {"strain_%": [-1.0, 0.0, 1.0], "stress_GPa": [-0.83, 0.0, 0.81], "volume_change_per_unit_strain": 0.13, "band_gap_eV": [5.257, 5.28, 5.249], "rise_of_the_valence_top_beyond_its_mean_slope_meV": [35, 0, 14], "charge_0": {"direction": ["[0 1 0]", null, "[1 1 0]"], "change_in_formation_energy_meV": [-40, 0, 14], "mean_distance_from_Co_to_its_4_nearest_O_Å": [1.887, 1.888, 1.889]}, "charge_-1": {"direction": ["[1 1 0]", null, "[1 0 0]"], "change_in_formation_energy_meV": [-59, 0, -6], "mean_distance_from_Co_to_its_4_nearest_O_Å": [2.014, 2.016, 2.018]}, "charge_-2": {"direction": ["[0 1 0]", null, "[1 1 0]"], "change_in_formation_energy_meV": [-69, 0, -60], "mean_distance_from_Co_to_its_2_nearest_O_Å": [1.908, 1.905, 1.914]}, "(0/-1)_above_the_valence_band_eV": [2.103, 2.123, 2.103], "(-1/-2)_above_the_valence_band_eV": [4.192, 4.201, 4.147]}}, "run_times": ["HSE06 relaxation and search for lower states of the perfect supercell, in the DFT code (120 atoms): 48 s on one H200.", "HSE06 relaxation and search for lower states, in the DFT code, 3 runs (120 atoms): 2,948 to 3,800 s each on 16 vCPUs (AMD EPYC 9755).", "HSE06 relaxations and searches for lower states under strain of the perfect supercell, in the DFT code, 5 runs (120 atoms): 47 to 87 s each on one H200.", "HSE06 relaxations and searches for lower states under strain, in the DFT code, 3 runs (120 atoms): 9,225 to 34,370 s each on 16 vCPUs (AMD EPYC, Intel Xeon).", "DD-r²SCAN relaxation and search for lower states of the perfect supercell, in the DFT code (120 atoms): 39 s on one H200.", "DD-r²SCAN relaxation and search for lower states, in the DFT code, 3 runs (120 atoms): 81 to 100 s each on one H100.", "r²SCAN relaxation and search for lower states of the perfect supercell, in the DFT code (120 atoms): 177 s on 8 vCPUs (AMD EPYC).", "r²SCAN relaxation and search for lower states, in the DFT code, 3 runs (120 atoms): 617 to 1,144 s each on 8 vCPUs (Intel Xeon)."]}